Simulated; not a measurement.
{"series": "On ScF₃(100) at its fivefold site, one Sc atom takes one NH₃ after another", "what_changes": "their number", "about": "These values are gathered from the members' own records, and the series may have further members that aren't given here. A pair of members is compared in the methods that have both. The methods disagree on it if two put it in opposite orders, each by more than any stated margin, and it's otherwise too close to tell if one is within that margin. Signs are counted likewise. A percentage is null where the mean size is within the margin. Agreement between methods doesn't show that they're right.", "quantities": [{"quantity": "the energy to take up the last ligand, in eV", "methods_and_checks": ["A model of a step in thermal atomic layer etching. Materials and reagents are varied systematically, so this pair needn't be a known or workable etch. Each value is the energy of its equation's right side less the left, so a large positive one is a very unfavourable step. What isn't in square brackets is a gas. Each gas is the one written molecule, though some would condense or form dimers, as those of Al and Ga do strongly. Plane-wave PAW DFT, with no zero-point terms. Learned potentials proposed the structures, r²SCAN+rVV10 converged them, and any other method is a single point on those. RPBE has no dispersion term, so can put a state that dispersion binds, as it does a large adsorbed molecule, far too high. This sort of step hasn't been checked against measurements on surfaces. With two or more ligands on the atom, one search alone can miss a far lower form. "], "members": [{"member": "1", "note": "[surface] + NH₃ → [Sc with 1 NH₃]. Its own record lists a doubt.", "r²SCAN+rVV10": -1.82, "HSE06-D3(BJ)": -1.77, "rev-vdW-DF2": -1.66, "RPBE": -1.2, "ωB97M-V": -1.84}, {"member": "2", "note": "[Sc with 1 NH₃] + NH₃ → [Sc with 2 NH₃]. By a learned potential, the surface with 2 NH₃ on its Sc atom is metastable by about 1.0 eV. Its own record lists a doubt.", "r²SCAN+rVV10": -0.63, "HSE06-D3(BJ)": -0.48, "rev-vdW-DF2": -0.42, "RPBE": 0.2, "ωB97M-V": -0.56}], "agreement": {"margin": 0.03, "all methods but RPBE": {"on_each_member's_sign": {"agree": 2, "disagree": 0}, "on_each_pair's_order": {"agree": 1, "disagree": 0}}, "all methods": {"on_each_member's_sign": {"agree": 1, "disagree": 1}, "on_each_pair's_order": {"agree": 1, "disagree": 0}}, "HSE06-D3(BJ) against r²SCAN+rVV10": {"on_each_member's_sign": {"agree": 2, "disagree": 0}, "on_each_pair's_order": {"agree": 1, "disagree": 0}, "mean_difference": 0.1, "mean_absolute_difference_as_percent_of_the_mean_size": 8.2, "mean_absolute_difference_in_changes_between_members_as_percent_of_their_mean_size": 8.4}, "rev-vdW-DF2 against r²SCAN+rVV10": {"on_each_member's_sign": {"agree": 2, "disagree": 0}, "on_each_pair's_order": {"agree": 1, "disagree": 0}, "mean_difference": 0.185, "mean_absolute_difference_as_percent_of_the_mean_size": 15.1, "mean_absolute_difference_in_changes_between_members_as_percent_of_their_mean_size": 4.2}, "ωB97M-V against r²SCAN+rVV10": {"on_each_member's_sign": {"agree": 2, "disagree": 0}, "on_each_pair's_order": {"agree": 1, "disagree": 0}, "mean_difference": 0.025, "mean_absolute_difference_as_percent_of_the_mean_size": 3.7, "mean_absolute_difference_in_changes_between_members_as_percent_of_their_mean_size": 7.6}, "RPBE against r²SCAN+rVV10": {"on_each_member's_sign": {"agree": 1, "disagree": 1}, "on_each_pair's_order": {"agree": 1, "disagree": 0}, "mean_difference": 0.725, "mean_absolute_difference_as_percent_of_the_mean_size": 59.2, "mean_absolute_difference_in_changes_between_members_as_percent_of_their_mean_size": 17.6}}}, {"quantity": "the energy for the atom to leave with its ligands, in eV", "methods_and_checks": ["A model of a step in thermal atomic layer etching. Materials and reagents are varied systematically, so this pair needn't be a known or workable etch. Each value is the energy of its equation's right side less the left, so a large positive one is a very unfavourable step. What isn't in square brackets is a gas. Each gas is the one written molecule, though some would condense or form dimers, as those of Al and Ga do strongly. Plane-wave PAW DFT, with no zero-point terms. Learned potentials proposed the structures, r²SCAN+rVV10 converged them, and any other method is a single point on those. RPBE has no dispersion term, so can put a state that dispersion binds, as it does a large adsorbed molecule, far too high. This sort of step hasn't been checked against measurements on surfaces. With two or more ligands on the atom, one search alone can miss a far lower form. "], "members": [{"member": "1", "note": "[Sc with 1 NH₃] → [vacancy] + ScF₃(NH₃). In r²SCAN+rVV10 the vacancy can heal by 0.5 eV. Its own record lists a doubt.", "r²SCAN+rVV10": 5.35, "HSE06-D3(BJ)": 5.82, "rev-vdW-DF2": 5.02, "RPBE": 4.55, "ωB97M-V": 5.44}, {"member": "2", "note": "[Sc with 2 NH₃] → [vacancy] + ScF₃(NH₃)₂. By a learned potential, the surface with 2 NH₃ on its Sc atom is metastable by about 1.0 eV. In r²SCAN+rVV10 the vacancy can heal by 0.5 eV. Its own record lists a doubt.", "r²SCAN+rVV10": 4.89, "HSE06-D3(BJ)": 5.28, "rev-vdW-DF2": 4.48, "RPBE": 3.61, "ωB97M-V": 4.93}], "agreement": {"margin": 0.03, "all methods but RPBE": {"on_each_member's_sign": {"agree": 2, "disagree": 0}, "on_each_pair's_order": {"agree": 1, "disagree": 0}}, "all methods": {"on_each_member's_sign": {"agree": 2, "disagree": 0}, "on_each_pair's_order": {"agree": 1, "disagree": 0}}, "HSE06-D3(BJ) against r²SCAN+rVV10": {"on_each_member's_sign": {"agree": 2, "disagree": 0}, "on_each_pair's_order": {"agree": 1, "disagree": 0}, "mean_difference": 0.43, "mean_absolute_difference_as_percent_of_the_mean_size": 8.4, "mean_absolute_difference_in_changes_between_members_as_percent_of_their_mean_size": 17.4}, "rev-vdW-DF2 against r²SCAN+rVV10": {"on_each_member's_sign": {"agree": 2, "disagree": 0}, "on_each_pair's_order": {"agree": 1, "disagree": 0}, "mean_difference": -0.37, "mean_absolute_difference_as_percent_of_the_mean_size": 7.2, "mean_absolute_difference_in_changes_between_members_as_percent_of_their_mean_size": 17.4}, "ωB97M-V against r²SCAN+rVV10": {"on_each_member's_sign": {"agree": 2, "disagree": 0}, "on_each_pair's_order": {"agree": 1, "disagree": 0}, "mean_difference": 0.065, "mean_absolute_difference_as_percent_of_the_mean_size": 1.3, "mean_absolute_difference_in_changes_between_members_as_percent_of_their_mean_size": 10.9}, "RPBE against r²SCAN+rVV10": {"on_each_member's_sign": {"agree": 2, "disagree": 0}, "on_each_pair's_order": {"agree": 1, "disagree": 0}, "mean_difference": -1.04, "mean_absolute_difference_as_percent_of_the_mean_size": 20.3, "mean_absolute_difference_in_changes_between_members_as_percent_of_their_mean_size": 104.3}}}, {"quantity": "the energy of the whole removal from this site, in eV", "methods_and_checks": ["A model of a step in thermal atomic layer etching. Materials and reagents are varied systematically, so this pair needn't be a known or workable etch. Each value is the energy of its equation's right side less the left, so a large positive one is a very unfavourable step. What isn't in square brackets is a gas. Each gas is the one written molecule, though some would condense or form dimers, as those of Al and Ga do strongly. Plane-wave PAW DFT, with no zero-point terms. Learned potentials proposed the structures, r²SCAN+rVV10 converged them, and any other method is a single point on those. RPBE has no dispersion term, so can put a state that dispersion binds, as it does a large adsorbed molecule, far too high. This sort of step hasn't been checked against measurements on surfaces. With two or more ligands on the atom, one search alone can miss a far lower form. "], "members": [{"member": "1", "note": "[surface] + NH₃ → [vacancy] + ScF₃(NH₃). In r²SCAN+rVV10 the vacancy can heal by 0.5 eV. Its own record lists a doubt.", "r²SCAN+rVV10": 3.53, "HSE06-D3(BJ)": 4.05, "rev-vdW-DF2": 3.36, "RPBE": 3.35, "ωB97M-V": 3.6}, {"member": "2", "note": "[surface] + 2 NH₃ → [vacancy] + ScF₃(NH₃)₂. In r²SCAN+rVV10 the vacancy can heal by 0.5 eV. Its own record lists a doubt.", "r²SCAN+rVV10": 2.45, "HSE06-D3(BJ)": 3.02, "rev-vdW-DF2": 2.4, "RPBE": 2.61, "ωB97M-V": 2.54}], "agreement": {"margin": 0.03, "all methods but RPBE": {"on_each_member's_sign": {"agree": 2, "disagree": 0}, "on_each_pair's_order": {"agree": 1, "disagree": 0}}, "all methods": {"on_each_member's_sign": {"agree": 2, "disagree": 0}, "on_each_pair's_order": {"agree": 1, "disagree": 0}}, "HSE06-D3(BJ) against r²SCAN+rVV10": {"on_each_member's_sign": {"agree": 2, "disagree": 0}, "on_each_pair's_order": {"agree": 1, "disagree": 0}, "mean_difference": 0.545, "mean_absolute_difference_as_percent_of_the_mean_size": 18.2, "mean_absolute_difference_in_changes_between_members_as_percent_of_their_mean_size": 4.6}, "rev-vdW-DF2 against r²SCAN+rVV10": {"on_each_member's_sign": {"agree": 2, "disagree": 0}, "on_each_pair's_order": {"agree": 1, "disagree": 0}, "mean_difference": -0.11, "mean_absolute_difference_as_percent_of_the_mean_size": 3.7, "mean_absolute_difference_in_changes_between_members_as_percent_of_their_mean_size": 11.1}, "ωB97M-V against r²SCAN+rVV10": {"on_each_member's_sign": {"agree": 2, "disagree": 0}, "on_each_pair's_order": {"agree": 1, "disagree": 0}, "mean_difference": 0.08, "mean_absolute_difference_as_percent_of_the_mean_size": 2.7, "mean_absolute_difference_in_changes_between_members_as_percent_of_their_mean_size": 1.9}, "RPBE against r²SCAN+rVV10": {"on_each_member's_sign": {"agree": 2, "disagree": 0}, "on_each_pair's_order": {"agree": 1, "disagree": 0}, "mean_difference": -0.01, "mean_absolute_difference_as_percent_of_the_mean_size": 5.7, "mean_absolute_difference_in_changes_between_members_as_percent_of_their_mean_size": 31.5}}}, {"quantity": "the energy of the whole removal from the bulk crystal, in eV", "methods_and_checks": ["A model of a step in thermal atomic layer etching. Materials and reagents are varied systematically, so this pair needn't be a known or workable etch. Each value is the energy of its equation's right side less the left, so a large positive one is a very unfavourable step. What isn't in square brackets is a gas. Each gas is the one written molecule, though some would condense or form dimers, as those of Al and Ga do strongly. Plane-wave PAW DFT, with no zero-point terms. Learned potentials proposed the structures, r²SCAN+rVV10 converged them, and any other method is a single point on those. RPBE has no dispersion term, so can put a state that dispersion binds, as it does a large adsorbed molecule, far too high. This sort of step hasn't been checked against measurements on surfaces. With two or more ligands on the atom, one search alone can miss a far lower form. "], "members": [{"member": "1", "note": "[Sc's share of the crystal] + NH₃ → ScF₃(NH₃). Its own record lists a doubt.", "r²SCAN+rVV10": 2.25, "HSE06-D3(BJ)": 2.22, "rev-vdW-DF2": 1.84, "RPBE": 1.26, "ωB97M-V": 2.3}, {"member": "2", "note": "[Sc's share of the crystal] + 2 NH₃ → ScF₃(NH₃)₂. Its own record lists a doubt.", "r²SCAN+rVV10": 1.17, "HSE06-D3(BJ)": 1.19, "rev-vdW-DF2": 0.88, "RPBE": 0.52, "ωB97M-V": 1.23}], "agreement": {"margin": 0.03, "all methods but RPBE": {"on_each_member's_sign": {"agree": 2, "disagree": 0}, "on_each_pair's_order": {"agree": 1, "disagree": 0}}, "all methods": {"on_each_member's_sign": {"agree": 2, "disagree": 0}, "on_each_pair's_order": {"agree": 1, "disagree": 0}}, "HSE06-D3(BJ) against r²SCAN+rVV10": {"on_each_member's_sign": {"agree": 2, "disagree": 0}, "on_each_pair's_order": {"agree": 1, "disagree": 0}, "mean_difference": -0.005, "mean_absolute_difference_as_percent_of_the_mean_size": 1.5, "mean_absolute_difference_in_changes_between_members_as_percent_of_their_mean_size": 4.6}, "rev-vdW-DF2 against r²SCAN+rVV10": {"on_each_member's_sign": {"agree": 2, "disagree": 0}, "on_each_pair's_order": {"agree": 1, "disagree": 0}, "mean_difference": -0.35, "mean_absolute_difference_as_percent_of_the_mean_size": 20.5, "mean_absolute_difference_in_changes_between_members_as_percent_of_their_mean_size": 11.1}, "ωB97M-V against r²SCAN+rVV10": {"on_each_member's_sign": {"agree": 2, "disagree": 0}, "on_each_pair's_order": {"agree": 1, "disagree": 0}, "mean_difference": 0.055, "mean_absolute_difference_as_percent_of_the_mean_size": 3.2, "mean_absolute_difference_in_changes_between_members_as_percent_of_their_mean_size": 0.9}, "RPBE against r²SCAN+rVV10": {"on_each_member's_sign": {"agree": 2, "disagree": 0}, "on_each_pair's_order": {"agree": 1, "disagree": 0}, "mean_difference": -0.82, "mean_absolute_difference_as_percent_of_the_mean_size": 48.0, "mean_absolute_difference_in_changes_between_members_as_percent_of_their_mean_size": 31.5}}}]}